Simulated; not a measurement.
{"series": "Diffusion of H along grain boundaries of Mo (bcc)", "what_changes": "the boundary", "about": "These values are gathered from the members' own records, and the series may have further members that aren't given here. A pair of members is compared in the methods that have both. The methods disagree on it if two put it in opposite orders, each by more than any stated margin, and it's otherwise too close to tell if one is within that margin. Signs are counted likewise. A percentage is null where the mean size is within the margin. Agreement between methods doesn't show that they're right.", "quantities": [{"quantity": "activation energy in the easiest direction, in eV", "methods_and_checks": ["r²SCAN forms and saddles in the DFT code, from a learned potential's search, with the other methods as single points on those structures, scaled to their own lattices. They're at 0 K, with one defect in a small periodic cell. Each activation energy counts from the lowest state in its own cell, so a boundary that binds the mover can have a higher one than the crystal and still carry more. H, B, C, N and O were made to travel only as interstitials. This sort missed its lab check, of activation energies in metals. Differences between guests in one metal were off by 0.41 eV, or 148% of their measured size. Differences between metals' self-diffusion were off by 0.50 eV, or 54% of their measured size. Most guests' measurements are of the triple product, which includes segregation, and were compared with the route's top over the guest in the perfect crystal. The median of three of our higher-energy boundaries stood for a polycrystal. Each was taken in its easiest direction, though a real polycrystal needs the harder ones too."], "members": [{"member": "Σ3 (112)[1-10] symmetric tilt boundary", "r²SCAN": 0.46, "PBEsol": 0.48, "RPBE": 0.42}, {"member": "Σ3 (110) twist boundary", "r²SCAN": 0.44, "PBEsol": 0.47, "RPBE": 0.41}, {"member": "Σ5 (310)[001] symmetric tilt boundary", "r²SCAN": 0.41, "PBEsol": 0.46, "RPBE": 0.39}, {"member": "Σ13 (431)[-111] symmetric tilt boundary", "r²SCAN": 0.26, "PBEsol": 0.24, "RPBE": 0.23}, {"member": "Σ11 (332)[1-10] symmetric tilt boundary", "r²SCAN": 0.28, "PBEsol": 0.31, "RPBE": 0.24}, {"member": "Σ13 (510)[001] symmetric tilt boundary", "r²SCAN": 0.33, "PBEsol": 0.4, "RPBE": 0.32}, {"member": "Σ7 (321)[-111] symmetric tilt boundary", "r²SCAN": 0.18, "PBEsol": 0.19, "RPBE": 0.17}, {"member": "Σ3 (111)[1-10] symmetric tilt boundary", "r²SCAN": 0.58, "PBEsol": 0.64, "RPBE": 0.55}, {"member": "Σ11 (113)[1-10] symmetric tilt boundary", "r²SCAN": 0.31, "PBEsol": 0.4, "RPBE": 0.3}, {"member": "Σ17 (530)[001] symmetric tilt boundary", "r²SCAN": 0.3, "PBEsol": 0.38, "RPBE": 0.28}, {"member": "Σ9 (114)[1-10] symmetric tilt boundary", "r²SCAN": 0.27, "PBEsol": 0.31, "RPBE": 0.24}, {"member": "Σ19 (116)[1-10] symmetric tilt boundary", "r²SCAN": 0.18, "PBEsol": 0.16, "RPBE": 0.15}, {"member": "Σ5 (210)[001] symmetric tilt boundary", "r²SCAN": 0.29, "PBEsol": 0.35, "RPBE": 0.27}, {"member": "Σ9 (221)[1-10] symmetric tilt boundary", "r²SCAN": 0.51, "PBEsol": 0.54, "RPBE": 0.5}, {"member": "Σ5 (001) twist boundary", "r²SCAN": 0.37, "PBEsol": 0.42, "RPBE": 0.35}], "agreement": {"margin": 0.05, "all methods": {"on_each_member's_sign": {"agree": 15, "disagree": 0}, "on_each_pair's_order": {"agree": 74, "disagree": 0, "too_close_to_tell": 31}}, "PBEsol against r²SCAN": {"on_each_member's_sign": {"agree": 15, "disagree": 0}, "on_each_pair's_order": {"agree": 75, "disagree": 0, "too_close_to_tell": 30}, "mean_difference": 0.0387, "mean_absolute_difference_as_percent_of_the_mean_size": 12.8, "mean_absolute_difference_in_changes_between_members_as_percent_of_their_mean_size": 28.1}, "RPBE against r²SCAN": {"on_each_member's_sign": {"agree": 15, "disagree": 0}, "on_each_pair's_order": {"agree": 77, "disagree": 0, "too_close_to_tell": 28}, "mean_difference": -0.0233, "mean_absolute_difference_as_percent_of_the_mean_size": 6.8, "mean_absolute_difference_in_changes_between_members_as_percent_of_their_mean_size": 8.9}}}, {"quantity": "segregation energy of the lowest state, in eV (negative where it's bound)", "methods_and_checks": ["r²SCAN forms and saddles in the DFT code, from a learned potential's search, with the other methods as single points on those structures, scaled to their own lattices. They're at 0 K, with one defect in a small periodic cell. Each activation energy counts from the lowest state in its own cell, so a boundary that binds the mover can have a higher one than the crystal and still carry more. H, B, C, N and O were made to travel only as interstitials. This sort missed its lab check, of activation energies in metals. Differences between guests in one metal were off by 0.41 eV, or 148% of their measured size. Differences between metals' self-diffusion were off by 0.50 eV, or 54% of their measured size. Most guests' measurements are of the triple product, which includes segregation, and were compared with the route's top over the guest in the perfect crystal. The median of three of our higher-energy boundaries stood for a polycrystal. Each was taken in its easiest direction, though a real polycrystal needs the harder ones too."], "members": [{"member": "Σ3 (112)[1-10] symmetric tilt boundary", "r²SCAN": -0.56, "PBEsol": -0.59, "RPBE": -0.52}, {"member": "Σ3 (110) twist boundary", "r²SCAN": -0.56, "PBEsol": -0.58, "RPBE": -0.52}, {"member": "Σ5 (310)[001] symmetric tilt boundary", "r²SCAN": -0.77, "PBEsol": -0.85, "RPBE": -0.74}, {"member": "Σ13 (431)[-111] symmetric tilt boundary", "r²SCAN": -0.78, "PBEsol": -0.82, "RPBE": -0.73}, {"member": "Σ11 (332)[1-10] symmetric tilt boundary", "r²SCAN": -0.82, "PBEsol": -0.85, "RPBE": -0.77}, {"member": "Σ13 (510)[001] symmetric tilt boundary", "r²SCAN": -0.99, "PBEsol": -1.05, "RPBE": -0.94}, {"member": "Σ7 (321)[-111] symmetric tilt boundary", "r²SCAN": -0.8, "PBEsol": -0.82, "RPBE": -0.76}, {"member": "Σ3 (111)[1-10] symmetric tilt boundary", "r²SCAN": -0.93, "PBEsol": -0.98, "RPBE": -0.88}, {"member": "Σ11 (113)[1-10] symmetric tilt boundary", "r²SCAN": -0.92, "PBEsol": -1.0, "RPBE": -0.86}, {"member": "Σ17 (530)[001] symmetric tilt boundary", "r²SCAN": -0.79, "PBEsol": -0.85, "RPBE": -0.77}, {"member": "Σ9 (114)[1-10] symmetric tilt boundary", "r²SCAN": -0.89, "PBEsol": -0.97, "RPBE": -0.84}, {"member": "Σ19 (116)[1-10] symmetric tilt boundary", "r²SCAN": -0.97, "PBEsol": -0.98, "RPBE": -0.9}, {"member": "Σ5 (210)[001] symmetric tilt boundary", "r²SCAN": -0.88, "PBEsol": -0.93, "RPBE": -0.83}, {"member": "Σ9 (221)[1-10] symmetric tilt boundary", "r²SCAN": -0.89, "PBEsol": -0.92, "RPBE": -0.84}, {"member": "Σ5 (001) twist boundary", "r²SCAN": -0.91, "PBEsol": -0.96, "RPBE": -0.86}], "agreement": {"margin": 0.05, "all methods": {"on_each_member's_sign": {"agree": 15, "disagree": 0}, "on_each_pair's_order": {"agree": 72, "disagree": 0, "too_close_to_tell": 33}}, "PBEsol against r²SCAN": {"on_each_member's_sign": {"agree": 15, "disagree": 0}, "on_each_pair's_order": {"agree": 72, "disagree": 0, "too_close_to_tell": 33}, "mean_difference": -0.046, "mean_absolute_difference_as_percent_of_the_mean_size": 5.5, "mean_absolute_difference_in_changes_between_members_as_percent_of_their_mean_size": 19.0}, "RPBE against r²SCAN": {"on_each_member's_sign": {"agree": 15, "disagree": 0}, "on_each_pair's_order": {"agree": 75, "disagree": 0, "too_close_to_tell": 30}, "mean_difference": 0.0467, "mean_absolute_difference_as_percent_of_the_mean_size": 5.6, "mean_absolute_difference_in_changes_between_members_as_percent_of_their_mean_size": 8.7}}}, {"quantity": "activation energy in the easiest direction less the perfect crystal's, in eV", "methods_and_checks": ["r²SCAN forms and saddles in the DFT code, from a learned potential's search, with the other methods as single points on those structures, scaled to their own lattices. They're at 0 K, with one defect in a small periodic cell. Each activation energy counts from the lowest state in its own cell, so a boundary that binds the mover can have a higher one than the crystal and still carry more. H, B, C, N and O were made to travel only as interstitials. This sort missed its lab check, of activation energies in metals. Differences between guests in one metal were off by 0.41 eV, or 148% of their measured size. Differences between metals' self-diffusion were off by 0.50 eV, or 54% of their measured size. Most guests' measurements are of the triple product, which includes segregation, and were compared with the route's top over the guest in the perfect crystal. The median of three of our higher-energy boundaries stood for a polycrystal. Each was taken in its easiest direction, though a real polycrystal needs the harder ones too."], "members": [{"member": "Σ3 (112)[1-10] symmetric tilt boundary", "r²SCAN": 0.29, "PBEsol": 0.32, "RPBE": 0.27}, {"member": "Σ3 (110) twist boundary", "r²SCAN": 0.27, "PBEsol": 0.3, "RPBE": 0.25}, {"member": "Σ5 (310)[001] symmetric tilt boundary", "r²SCAN": 0.24, "PBEsol": 0.3, "RPBE": 0.23}, {"member": "Σ13 (431)[-111] symmetric tilt boundary", "r²SCAN": 0.09, "PBEsol": 0.08, "RPBE": 0.07}, {"member": "Σ11 (332)[1-10] symmetric tilt boundary", "r²SCAN": 0.1, "PBEsol": 0.14, "RPBE": 0.09}, {"member": "Σ13 (510)[001] symmetric tilt boundary", "r²SCAN": 0.16, "PBEsol": 0.24, "RPBE": 0.16}, {"member": "Σ7 (321)[-111] symmetric tilt boundary", "r²SCAN": 0.0, "PBEsol": 0.02, "RPBE": 0.01}, {"member": "Σ3 (111)[1-10] symmetric tilt boundary", "r²SCAN": 0.41, "PBEsol": 0.48, "RPBE": 0.39}, {"member": "Σ11 (113)[1-10] symmetric tilt boundary", "r²SCAN": 0.14, "PBEsol": 0.24, "RPBE": 0.14}, {"member": "Σ17 (530)[001] symmetric tilt boundary", "r²SCAN": 0.13, "PBEsol": 0.21, "RPBE": 0.12}, {"member": "Σ9 (114)[1-10] symmetric tilt boundary", "r²SCAN": 0.1, "PBEsol": 0.15, "RPBE": 0.08}, {"member": "Σ19 (116)[1-10] symmetric tilt boundary", "r²SCAN": 0.0, "PBEsol": 0.0, "RPBE": -0.01}, {"member": "Σ5 (210)[001] symmetric tilt boundary", "r²SCAN": 0.12, "PBEsol": 0.18, "RPBE": 0.11}, {"member": "Σ9 (221)[1-10] symmetric tilt boundary", "r²SCAN": 0.34, "PBEsol": 0.38, "RPBE": 0.34}, {"member": "Σ5 (001) twist boundary", "r²SCAN": 0.2, "PBEsol": 0.25, "RPBE": 0.19}], "agreement": {"margin": 0.05, "all methods": {"on_each_member's_sign": {"agree": 13, "disagree": 0, "too_close_to_tell": 2}, "on_each_pair's_order": {"agree": 76, "disagree": 0, "too_close_to_tell": 29}}, "PBEsol against r²SCAN": {"on_each_member's_sign": {"agree": 13, "disagree": 0, "too_close_to_tell": 2}, "on_each_pair's_order": {"agree": 77, "disagree": 0, "too_close_to_tell": 28}, "mean_difference": 0.0467, "mean_absolute_difference_as_percent_of_the_mean_size": 27.8, "mean_absolute_difference_in_changes_between_members_as_percent_of_their_mean_size": 25.7}, "RPBE against r²SCAN": {"on_each_member's_sign": {"agree": 13, "disagree": 0, "too_close_to_tell": 2}, "on_each_pair's_order": {"agree": 78, "disagree": 0, "too_close_to_tell": 27}, "mean_difference": -0.01, "mean_absolute_difference_as_percent_of_the_mean_size": 6.6, "mean_absolute_difference_in_changes_between_members_as_percent_of_their_mean_size": 7.5}}}, {"quantity": "activation energy of that mover's dilute flux in the easiest direction less the perfect crystal's, in eV (with the segregation energy counted)", "methods_and_checks": ["r²SCAN forms and saddles in the DFT code, from a learned potential's search, with the other methods as single points on those structures, scaled to their own lattices. They're at 0 K, with one defect in a small periodic cell. Each activation energy counts from the lowest state in its own cell, so a boundary that binds the mover can have a higher one than the crystal and still carry more. H, B, C, N and O were made to travel only as interstitials. This sort missed its lab check, of activation energies in metals. Differences between guests in one metal were off by 0.41 eV, or 148% of their measured size. Differences between metals' self-diffusion were off by 0.50 eV, or 54% of their measured size. Most guests' measurements are of the triple product, which includes segregation, and were compared with the route's top over the guest in the perfect crystal. The median of three of our higher-energy boundaries stood for a polycrystal. Each was taken in its easiest direction, though a real polycrystal needs the harder ones too."], "members": [{"member": "Σ3 (112)[1-10] symmetric tilt boundary", "r²SCAN": -0.27, "PBEsol": -0.26, "RPBE": -0.26}, {"member": "Σ3 (110) twist boundary", "r²SCAN": -0.29, "PBEsol": -0.28, "RPBE": -0.27}, {"member": "Σ5 (310)[001] symmetric tilt boundary", "r²SCAN": -0.53, "PBEsol": -0.55, "RPBE": -0.51}, {"member": "Σ13 (431)[-111] symmetric tilt boundary", "r²SCAN": -0.69, "PBEsol": -0.74, "RPBE": -0.66}, {"member": "Σ11 (332)[1-10] symmetric tilt boundary", "r²SCAN": -0.72, "PBEsol": -0.71, "RPBE": -0.68}, {"member": "Σ13 (510)[001] symmetric tilt boundary", "r²SCAN": -0.84, "PBEsol": -0.82, "RPBE": -0.79}, {"member": "Σ7 (321)[-111] symmetric tilt boundary", "r²SCAN": -0.8, "PBEsol": -0.79, "RPBE": -0.75}, {"member": "Σ3 (111)[1-10] symmetric tilt boundary", "r²SCAN": -0.52, "PBEsol": -0.5, "RPBE": -0.49}, {"member": "Σ11 (113)[1-10] symmetric tilt boundary", "r²SCAN": -0.78, "PBEsol": -0.76, "RPBE": -0.73}, {"member": "Σ17 (530)[001] symmetric tilt boundary", "r²SCAN": -0.66, "PBEsol": -0.64, "RPBE": -0.64}, {"member": "Σ9 (114)[1-10] symmetric tilt boundary", "r²SCAN": -0.79, "PBEsol": -0.82, "RPBE": -0.76}, {"member": "Σ19 (116)[1-10] symmetric tilt boundary", "r²SCAN": -0.97, "PBEsol": -0.98, "RPBE": -0.91}, {"member": "Σ5 (210)[001] symmetric tilt boundary", "r²SCAN": -0.77, "PBEsol": -0.75, "RPBE": -0.72}, {"member": "Σ9 (221)[1-10] symmetric tilt boundary", "r²SCAN": -0.55, "PBEsol": -0.55, "RPBE": -0.5}, {"member": "Σ5 (001) twist boundary", "r²SCAN": -0.71, "PBEsol": -0.71, "RPBE": -0.67}], "agreement": {"margin": 0.05, "all methods": {"on_each_member's_sign": {"agree": 15, "disagree": 0}, "on_each_pair's_order": {"agree": 80, "disagree": 0, "too_close_to_tell": 25}}, "PBEsol against r²SCAN": {"on_each_member's_sign": {"agree": 15, "disagree": 0}, "on_each_pair's_order": {"agree": 81, "disagree": 0, "too_close_to_tell": 24}, "mean_difference": 0.002, "mean_absolute_difference_as_percent_of_the_mean_size": 2.5, "mean_absolute_difference_in_changes_between_members_as_percent_of_their_mean_size": 10.3}, "RPBE against r²SCAN": {"on_each_member's_sign": {"agree": 15, "disagree": 0}, "on_each_pair's_order": {"agree": 84, "disagree": 0, "too_close_to_tell": 21}, "mean_difference": 0.0367, "mean_absolute_difference_as_percent_of_the_mean_size": 5.6, "mean_absolute_difference_in_changes_between_members_as_percent_of_their_mean_size": 7.9}}}]}